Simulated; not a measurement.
{"what": "One Ar atom of 25 eV hits α-cristobalite SiO₂(101) with 4.9 single silanols per nm², after adding 2.5 HF per nm², along the normal, as an ion from a plasma would", "aimed_at": "point 1 of an evenly scattered sequence", "series": "Other records change one of the energy, the projectile, the angle, the aim and the surface.", "method": "Born–Oppenheimer dynamics on r²SCAN forces from plane-wave PAW DFT in VASP, at a cutoff of 400 eV, with the PAW files O_GW_new, Si_GW, H_GW, F_GW_new and Ar_GW, the Γ point, Gaussian smearing of 0.08 eV and no dipole correction. Our script moved the atoms by velocity Verlet, with a varying time step. The slab was relaxed in r²SCAN, to forces of 0.03 eV/Å, and starts at rest, with no thermal or zero-point motion. The Ar arrives as a neutral atom with 25 eV far from the surface, and stands for an ion that has been neutralised on its way in. The atoms at the slab's back are on weak springs, with friction and a mass of at least 16 daltons, so that they take up the shock as a deep solid would. Atoms over 5.1 Å to the side of the first contact have a weaker friction, which takes up what would have spread sideways, unless the projectile has touched them or they're off their sites. Spin-polarised states are tried as atoms come loose. They're also tried every 70 steps while a bond is broken. If a trial's state is lower, and the atom or group that gains the moment is loose, that gets the difference back as motion, having been pulled back by too high a state. Otherwise the difference is lost. Whatever comes clear of the slab is taken out of the cell, and its energy is corrected for the rest of its way by calculating it and the slab apart. The run ends 60 fs after the last atom had 1 eV or was on its way out, or at a limit of time or steps. It goes on for up to 510 fs after the hardest collision while a halogen, or a projectile heavier than He, is driven in and most of the energy is potential, since it may then rebound. If a bond has changed, an atom other than H is over 2 Å from its place, or the slab has gained or lost an atom, it's then relaxed with its back held, which is a sudden quench.", "surface": "The slab was cut from the bulk crystal, with two sheets of tetrahedra. Its lowest layers are held at the bulk's places, and their cut bonds are capped with H. Its top was annealed with the learned potential PET-MAD-S 1.6, and r²SCAN+rVV10 then chose among several forms. The modified layer is the lowest of 8,199 structures that a search on learned potentials tried, of which r²SCAN+rVV10 in our DFT code relaxed and ranked the best. It needn't be the form that a plasma leaves. The cell is Si₃₂O₆₄F₄H₂₀, over 163 Å², and 9.3 Å thick. Here only 40 atoms count as its back, and the rest are free. Before the impact, as judged by distance, 4 of the cell's 4 F atoms are already bonded to the host (as 4 SiF), and these molecules or ions lie loose on it: 4 H₂O.", "known_errors": "This is one trajectory, and no yield or mean. The first collision changes smoothly with the aim and the energy, but what leaves and what damage stays can change wholly with a shift of a few tenths of an Å, as a real surface's vibrations would bring. The surface is undamaged, where one under a plasma is soon disordered. The electrons stay in their ground state, so an ion's neutralisation energy and any heating of the electrons are left out. Along the part of its path that lies no more than 1 Å outside the slab, Lindhard and Scharff's formula puts the projectile's loss to them at 1.5 eV (6% of its energy), which is only a rough guide for so slow an atom, and ignores the slab's gap, which should lessen it. The usual cells' sizes and frictions were tested with the learned potential NEP89 and a ZBL repulsion, on 780 impacts of Ar at 25 to 75 eV on 13 surfaces, against cells of about 800 to 1,500 atoms, which for the amorphous ones were wider but no deeper. The projectile's fate was the same in 97%, and the energy that it kept differed by a mean 0.4% of the impact's. Where either cell lost an atom off its top, both lost as many in about 70%. The counts of broken bonds differed by 28% of their mean. This sort of impact hasn't been checked against measurements.", "depths": "Depths count down from the host's top, which is the highest atom of its own elements in the slab at rest, outside any loose molecule, and are negative above that. Bonds are judged by distance.", "first_atoms_near_the_line_of_flight_in_r²SCAN": [{"atom": "O", "depth_Å": 1.06, "off_the_line_by_Å": 1.3, "bonded_to": "2 Si", "its_shortest_bond_Å": 1.6, "Bader_charge_e": -1.6}, {"atom": "Si", "depth_Å": 2.12, "off_the_line_by_Å": 0.26, "bonded_to": "4 O", "its_shortest_bond_Å": 1.61, "Bader_charge_e": 3.23}, {"atom": "O", "depth_Å": 2.03, "off_the_line_by_Å": 1.37, "bonded_to": "2 Si", "its_shortest_bond_Å": 1.61, "Bader_charge_e": -1.62}, {"atom": "O", "depth_Å": 1.76, "off_the_line_by_Å": 1.74, "bonded_to": "2 Si", "its_shortest_bond_Å": 1.61, "Bader_charge_e": -1.62}], "outcome_in_r²SCAN": "The Ar is reflected, and keeps 2.13 eV (8.5% of its energy). Nothing else leaves within 244 fs. No bond is left broken or new.", "the_trajectory_in_r²SCAN": {"fs": 244, "steps": 169, "the_projectile's_greatest_depth_Å": 0.78, "its_closest_approaches_Å": {"F": 2.83, "H": 2.25, "O": 1.81, "Si": 1.64}, "what_came_clear": [{"what": "Ar", "through": "the top", "clear_after_fs": 174, "kinetic_energy_far_away_eV": 2.13, "degrees_from_the_normal": 29, "turned_by_degrees": 151, "cost_of_the_rest_of_its_way_when_taken_out_eV": 0.02}], "greatest_kinetic_energy_of_one_of_the_slab's_atoms_eV": {"Si": {"in_the_trajectory": 2.93, "from_a_head-on_collision_of_two_free_atoms": 24.24}, "O": {"in_the_trajectory": 4.36, "from_a_head-on_collision_of_two_free_atoms": 20.42}, "H": {"in_the_trajectory": 0.13, "from_a_head-on_collision_of_two_free_atoms": 2.4, "note": "This leaves out the H atoms at the slab's back, which were given a mass of 16 daltons."}, "F": {"in_the_trajectory": 0.76, "from_a_head-on_collision_of_two_free_atoms": 21.84}}, "where_the_energy_is_at_the_end_eV": {"the_motion_of_all_that_left": 2.13, "the_motion_of_all_that_stayed": 6.26, "potential_energy": 5.59, "taken_up_by_friction": 11.33, "lost_by_the_total's_error": -0.31}, "some_steps": {"columns": ["fs", "the projectile's depth, Å", "its kinetic energy, eV", "its nearest atom, Å", "the slab's kinetic energy, eV", "the potential energy, eV"], "rows": [[1.2, -3.53, 25.01, "O 3.35", 0.0, 0.0], [7.1, -2.88, 24.95, "O 2.93", 0.0, 0.04], [13.0, -2.23, 24.81, "O 2.62", 0.01, 0.18], [18.9, -1.58, 24.56, "O 2.47", 0.04, 0.39], [24.9, -0.94, 23.9, "O 2.37", 0.11, 0.95], [30.9, -0.31, 20.54, "O 1.92", 0.52, 3.88], [38.7, 0.37, 11.25, "Si 1.82", 4.21, 9.46], [44.7, 0.69, 3.45, "Si 1.64", 8.38, 13.12], [80.7, 0.22, 1.51, "H 2.29", 8.54, 13.43], [101.7, -0.31, 1.92, "H 2.72", 9.75, 9.81], [121.2, -0.85, 2.08, "H 2.83", 9.06, 8.98], [160.2, -1.94, 2.16, "F 3.40", 6.14, 9.31], [200.7, null, null, null, 5.41, 8.08], [241.2, null, null, null, 6.15, 5.81]]}}, "the_hardest_collision": {"about": "The step with the greatest force on the projectile, before anything had left. Its potential energy counts from the slab at rest and the projectile far away, and is a single point in each method on r²SCAN's structures.", "fs": 44.7, "depth_Å": 0.69, "nearest_atom": "Si", "distance_Å": 1.64, "r²SCAN_force_eV_per_Å": 30.1, "the_projectile's_kinetic_energy_eV": 3.45, "potential_energy_eV": {"r²SCAN": 13.12, "r²SCAN+rVV10": 12.94, "PBEsol": 12.53, "RPBE": 14.04}, "the_methods'_spread": "1.51 eV, which is 6% of the impact's energy"}, "starting_structure": {"about": "36 atoms at and beneath the first contact, relaxed in r²SCAN. All places are in Cartesian Å, with x and y from the aim, and z from the host's top. The line of flight crosses x = y = 0 at z = 3.37.", "cell": [[-2.052, 12.692, 0.0], [-12.857, 0.0, 0.0], [0.0, 0.0, 23.3]], "r²SCAN_gap_on_these_k-points_eV": 6.48, "atoms": ["H 1.86 2.79 1.30", "O 1.31 2.00 1.19", "H 0.46 2.37 0.84", "H 4.19 -0.81 0.84", "H 2.23 0.90 0.43", "H -1.50 4.07 0.43", "F -2.60 -2.09 0.36", "O 2.87 0.25 0.00", "O -0.86 3.43 0.00", "O -1.18 -0.53 -1.06", "O 2.55 -3.71 -1.06", "Si -2.45 -1.51 -1.11", "Si 1.28 -4.69 -1.11", "O -3.80 -0.72 -1.50", "O -0.07 -3.89 -1.50", "Si 2.77 -0.14 -1.56", "Si -0.96 3.03 -1.56", "O -0.01 1.74 -1.76", "O 3.72 -1.44 -1.76", "O 1.26 -0.53 -2.03", "O -2.47 2.64 -2.04", "Si -0.19 0.18 -2.12", "Si 3.54 -3.00 -2.12", "O -2.28 -2.73 -2.16", "O 3.12 3.62 -2.16", "O 3.33 1.02 -2.55", "O -0.40 4.19 -2.55", "Si -1.28 -3.93 -2.58", "Si 4.12 2.42 -2.58", "O -0.85 -0.01 -3.59", "O 2.88 -3.18 -3.59", "O -0.73 -3.68 -4.08", "O 0.66 1.54 -5.06", "Si -0.65 0.59 -5.08", "O -1.95 1.45 -5.52", "O 1.78 -1.73 -5.52"]}, "run_times": ["r²SCAN relaxation in VASP (120 atoms): 1,213 s on 32 vCPUs (AMD EPYC).", "single points of a free atom or molecule in VASP, in several spin states (r²SCAN) (1 atoms): 32 s on 16 vCPUs (AMD EPYC).", "a leg of a r²SCAN trajectory in VASP, 2 runs (121 atoms): 386 to 7,269 s each on 32 vCPUs (AMD EPYC).", "single points in VASP (r²SCAN, r²SCAN+rVV10, PBEsol, RPBE), 2 runs (120 to 121 atoms): 225 to 360 s each on 32 vCPUs (AMD EPYC, Intel Xeon).", "single points of a free atom or molecule in VASP, in several spin states (r²SCAN, r²SCAN+rVV10, PBEsol, RPBE) (1 atoms): 54 s on 16 vCPUs (AMD EPYC).", "r²SCAN single point in VASP, with Bader's charges by critic2 (120 atoms): 173 s on 32 vCPUs (AMD EPYC)."]}